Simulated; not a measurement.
{"reaction": "NiCl2 + HCOOH → Ni(HCOO)Cl + HCl", "what": "Protolysis in the gas: the HCOO of HCOOH takes the place of Cl on Ni, and that leaves with its H.", "abbreviations": {"HCOO": "formate"}, "about": "One reaction of two uncharged molecules in the gas. The first is a precursor for atomic layer or chemical vapour deposition, a fragment of one or the product of its earlier exchanges, and the other a co-reactant, etchant, by-product or radical that it may meet. Such reactions run where doses overlap, and are only analogues of those on a surface. The reaction was listed by rule, so the same pair may react faster in another way, and its molecules may never have been made. Each is taken as a monomer, though some, such as BH3 and many of Al's, dimerise. Formulas show which atoms are joined, and no multiple bonds.", "method": {"program": "PySCF 2.15.1, in Gaussian basis sets with density fitting. Elements beyond Kr have scalar-relativistic core potentials, and lighter ones no relativity.", "search": "The learned potential OrbMol-v2 searched each molecule's shapes, conformers and spins. It sought the path from random guesses with the bonds half made, and by drawing the free molecules together, and followed each saddle down on both sides. Isomers of one complex are taken to interconvert freely.", "structures": "The lowest few forms of each molecule and the lowest path's saddles were relaxed in ωB97X-D3(BJ), in def2-TZVP with def2-SVP on C and H. So were that path's intermediates, and the reactants' complex and the deepest one where the potential binds them by over 34 kJ/mol, in one whole spin. That functional also gave the harmonic vibrations (by finite differences), the dipoles, the Mayer bond orders and the Hirshfeld charges, whose free atoms are spherical, spin-restricted Hartree–Fock ones.", "energies": "Single points on those structures in def2-TZVPD, with no counterpoise correction. ωB97M-V is the main method, and each molecule has the spin that is lowest in it. Open shells are unrestricted, and so is a singlet saddle, pair's complex or molecule with a partly filled d shell, where ωB97X-D3(BJ) finds that lower. Those states were tested for stability only in that functional, from which the others start. The d⁰ molecules of Cr, Ru and Os were tested too, unless a doubt says otherwise, but are taken as open shells only where all four functionals prefer that by 8 kJ/mol or more, since exact exchange favours it. Other singlet molecules are restricted and untested. r²SCAN has no exact exchange, and usually puts barriers too low. Spin–orbit coupling is left out, but for the levels of free O, OH and halogen atoms, which are from separate first-order PBE0 runs in our DFT code.", "CCSD(T)": "On restricted Hartree–Fock orbitals with a frozen core, in def2-TZVPP, plus MP2's change on going to def2-QZVPP. It isn't extrapolated to a complete basis. Transition metals' outer s and p shells, and the d shells of Ga to Br and In to I, are correlated in these valence bases with no counterpoise correction, which overbinds their saddles and complexes (by up to 26 kJ/mol, or 39%, in a few tests in MP2).", "thermal_terms": "Ideal gases at 1 bar, of rigid rotors with unscaled harmonic vibrations, each in one conformer. The entropy of modes under about 100 cm⁻¹ is damped by Grimme's formula. All the methods share these terms.", "rates": "Transition-state theory from the free reactants over each saddle, with Eckart's tunnelling. That is in series with their meeting, as hard spheres 5 Å across, and with the products' parting, by detailed balance with such a meeting (or for a single product, with its falling apart at kT/h). They're forward rates, in the limit of high pressure, with any complex in a steady state. An error of 10 kJ/mol changes one eightfold at 300 °C. The shared entropies' error can be tenfold too, and isn't in the spread."}, "known_errors": ["Against measurements on small molecules, ωB97M-V missed three of our five marks. Its reaction enthalpies are off by 7 kJ/mol on average (8%) in 27 cases with no transition metal, which passed, and by 20 (24%) in 14 with one, which missed. Its 16 rates of abstraction are off threefold on average, which passed. Its 12 other rates are off twentyfold, and their changes between like cases by 106%, which missed. The worst are its only two of transition metals: Ti(NMe2)4 with NH3 is ten million times too slow, for no known reason, and Fe(CO)4 with H2, which changes spin, 20,000 times too fast. Its 20 activation energies are off by 7 kJ/mol (42%), which missed. In that order CCSD(T), which lacks that Ti case, is off by 6%, 16%, elevenfold, eightfold and 21%. Four more cases have no calculated rate. Nearly all the rates are of silanes and germanes, and none is of Mo, W, Ru, Rh or Ir, nor of an exchange between centres, a silylation, an addition to an oxo or a transfer of O.", "In 47 random cases with a rate, most of them small, a separate search from other random starts gave one over ten times higher in 1 (2%), by 300,000 times, and over ten times lower in 2.", "DFT refines only the potential's lowest saddle for a stage, unless that fails. "], "molecules": {"NiCl2": {"spin": "triplet", "reacting_bonds": ["Ni–Cl 2.07 Å, order 1.15"], "charges_e": ["Ni +0.41"], "dipole_D": 0.01, "symmetry_number": 2}, "HCOOH": {"spin": "singlet", "reacting_bonds": ["H–O 0.97 Å, order 0.95"], "dipole_D": 1.52, "symmetry_number": 1}, "Ni(HCOO)Cl": {"spin": "triplet", "other_spins_over_it_kJ_mol": {"singlet, as one determinant that mixes spins (⟨S²⟩ is 0.81 in ωB97M-V), so the pure spin's gap can be twice this": {"ωB97M-V": 45.4, "PW6B95-D3(BJ)": 37.4, "PBE0-D3(BJ)": 42.9, "r²SCAN-D4": 43.2}}, "reacting_bonds": ["Ni–O 1.99 Å, order 0.53; summed over that group's 2 donor atoms, 1.04"], "charges_e": ["Ni +0.48"], "dipole_D": 2.86, "symmetry_number": 1}, "HCl": {"spin": "singlet", "reacting_bonds": ["H–Cl 1.28 Å, order 0.99"], "dipole_D": 1.26, "symmetry_number": 1}}, "reaction_enthalpy_at_298_K_kJ_mol": {"ωB97M-V": 0.9, "PW6B95-D3(BJ)": 4.7, "PBE0-D3(BJ)": 7.9, "r²SCAN-D4": 6.9, "range": "7.0 kJ/mol, of values near zero", "signs": "too near zero to tell"}, "of_which_zero_point_kJ_mol": -12.3, "reaction_entropy_at_298_K_J_mol_K": 0.8, "ωB97M-V_reaction_free_energy_at_1_bar_kJ_mol": {"100 °C": 0.8, "200 °C": 0.7, "300 °C": 0.5, "400 °C": 0.3}, "paths": [{"whole_spin": "triplet", "tries": 192, "path": "The lowest found. A lower one may exist.", "stages": [{"saddle_between": "the reactants' complex and the products' complex, by descents in DFT", "imaginary_mode_cm-1": "435i", "enthalpy_over_the_free_reactants_at_298_K_kJ_mol": {"ωB97M-V": -23.6, "PW6B95-D3(BJ)": -20.7, "PBE0-D3(BJ)": -26.7, "r²SCAN-D4": -34.1, "CCSD(T)": -28.7, "range": "13.4 kJ/mol, 50% of their mean size", "signs": "agree"}, "of_which_zero_point_kJ_mol": -10.5, "entropy_at_298_K_J_mol_K": -146.7, "parting": ["Ni–Cl 2.35 Å, order 0.52", "H–O 1.39 Å, order 0.24"], "forming": ["Ni–O 1.99 Å, order 0.49; summed over that group's 2 donor atoms, 0.69", "H–Cl 1.43 Å, order 0.66"], "charge_on_the_first_reactants_atoms_e": 0.05, "spin_on_them": 1.91, "structure_Å": "Ni 0.00 0.00 0.00; Cl -0.19 1.77 1.11; Cl -0.89 -0.18 -2.16; O -0.20 -1.89 0.58; C 0.60 -2.42 -0.22; H 0.84 -3.49 -0.13; O 1.15 -1.73 -1.15; H 0.19 -1.08 -1.92"}], "lowest_complexes_found": [{"what": "the reactants' complex", "enthalpy_over_the_free_reactants_at_298_K_kJ_mol": {"ωB97M-V": -100.8, "PW6B95-D3(BJ)": -94.6, "PBE0-D3(BJ)": -101.4, "r²SCAN-D4": -101.3, "range": "6.8 kJ/mol, 7% of their mean size", "signs": "agree"}, "entropy_at_298_K_J_mol_K": -136.2, "parting": ["Ni–Cl 2.18 Å, order 0.83", "H–O 1.00 Å, order 0.85"], "forming": ["Ni–O 2.00 Å, order 0.38", "H–Cl 2.01 Å, order 0.18"], "charge_on_the_first_reactants_atoms_e": -0.15, "spin_on_them": 1.94}]}], "rates": {"°C": [100, 200, 300, 400], "log10_rate_constant_cm3_per_molecule_and_s": {"ωB97M-V": [-10.8, -11.3, -11.6, -11.8], "PW6B95-D3(BJ)": [-11.2, -11.6, -11.9, -12.0], "PBE0-D3(BJ)": [-10.7, -11.0, -11.3, -11.5], "r²SCAN-D4": [-10.4, -10.4, -10.7, -11.0], "range": [0.8, 1.2, 1.2, 1.0]}, "ωB97M-V_log10_chance_per_collision": [-1.4, -1.9, -2.3, -2.5], "ωB97M-V_limited_at_300_°C_by": "a saddle", "ωB97M-V_tunnelling_factor_at_the_highest_saddle": [1.0, 1.0, 1.0, 1.0]}, "doubts": ["Some of these results are doubtful; see the notes after them."], "notes_on_the_results": {"doubts": ["Its highest saddle lies below the free reactants in electronic energy, where transition-state theory overstates the rate. No barrier was sought on the way into the complex before it."]}, "run_times": ["search over shapes, conformers and spins, with the learned potential OrbMol-v2, 4 runs (2 to 6 atoms): 10 to 33 s each on 4 vCPUs (AMD EPYC, Intel Xeon).", "ωB97X-D3(BJ) relaxations and vibrations, and single points in four functionals, in PySCF, 2 runs (3 to 6 atoms): 596 to 1,899 s each on 16 vCPUs (AMD EPYC).", "ωB97X-D3(BJ) relaxations and vibrations, and single points in four functionals, in PySCF, 2 runs (2 to 5 atoms): 8 to 63 s each on 4 vCPUs (AMD EPYC).", "search for a reaction's path, with the learned potential OrbMol-v2, 2 runs (8 atoms): 113 to 236 s each on 16 vCPUs (AMD EPYC).", "ωB97X-D3(BJ) saddle search and vibrations, and single points in four functionals, in PySCF (8 atoms): 1,712 s on 8 vCPUs (AMD EPYC).", "ωB97X-D3(BJ) relaxation of a complex, its vibrations, and single points in four functionals, in PySCF (8 atoms): 1,748 s on 8 vCPUs (Intel Xeon).", "CCSD(T) in a triple-zeta basis, and MP2 in that and a quadruple-zeta one, in PySCF, 2 runs (6 to 8 atoms): 3,201 to 6,154 s each on 16 vCPUs (AMD EPYC).", "CCSD(T) in a triple-zeta basis, and MP2 in that and a quadruple-zeta one, in PySCF (3 atoms): 410 s on 8 vCPUs (AMD EPYC).", "CCSD(T) in a triple-zeta basis, and MP2 in that and a quadruple-zeta one, in PySCF, 2 runs (2 to 5 atoms): 4 to 26 s each on 4 vCPUs (AMD EPYC)."]}